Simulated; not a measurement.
{"material": "Pm-3m Ni₃Ge(100) on P6₃mc ZnO(10-10)", "family": "metals on semiconductors and insulators", "design": {"substrate": "ZnO", "film": "Ni3Ge", "fit": 1}, "method": "One abrupt interface between two stoichiometric slabs in vacuum, at 0 K, with the film strained to the substrate. Indices are on the axes of each space group's standard setting. Each crystal was relaxed beforehand in r²SCAN+rVV10 in VASP. The learned potential PET-MAD ranked its faces and endings, and with D3 chose the arrangement, and but for magnetic metals and some other magnets set the film's thinning and inner displacements and each slab's far face, which DFT holds as they are. r²SCAN+rVV10 in our DFT code (PAW, 480 eV, dipole correction) relaxed up to 6 Å on each side of the interface, and the same atoms of each slab alone, for up to three pairs of endings. The values are those of the pair with the highest work of separation less the cost of its two cuts, which is the potential's less what the bare slabs gain in DFT. Band edges are those of the unstrained bulk crystals in HSE06, plus any spin–orbit shift from r²SCAN in VASP, lined up by the atoms' potentials in each slab's middle, and followed to the interface along any field there.", "check_against_measurements": {"summary": "The barriers were compared with published measurements on 249 pairs, whatever face was measured and with a pair's two barriers related by its measured gap, and were 0.45 eV off for electrons and 0.53 for holes (root mean square), with the largest misses on wide gaps. Their differences between two substrates under one metal beat predicting none, though for electrons only narrowly without the gaps of over 5 eV, but those between two metals on one substrate didn't: they were 0.44 eV off against 0.38, though 70% of those measured at 0.2 eV or more had the right sign. The works were compared with those of 62 pairs, mostly from liquid drops on ceramics or glass and then raised by 28% (the median by which the solid metals' calculated surface energies exceed their liquids' measured surface tensions), and were 0.76 J/m² too high on average, most of all on nitrides, SiC and diamond, and their differences were worse than predicting none (1.04 against 0.54 J/m²). The dipole is unchecked. Where two metals' barriers were calculated to differ by 0.65 eV or more, the measured difference was typically a third of that, so a ranking of metals is the calculation's, and may not hold in real contacts. The 25 electron barriers that were calculated at 0.6 eV or less, with 1.5 eV or more for holes, were 0.5 eV too low on average. About a fifth of the library was added after this comparison: most of its magnets, ordered alloys and semimetals, every crystal of over 24 atoms, and those with Pr, Nd or a noble gas. Eleven electron barriers with those metals, seven of them Cr's, were then 0.77 eV off, or 0.43 without Cr on BN, which was 2.2 eV too low. Three more were stopped unfinished.", "properties": {"electron barrier": {"bar": "missed, with an error in a change of substrate of 0.63 eV, against a bar of 0.40 and 1.31 for predicting no change", "least_change_taken_as_resolved": "0.65 eV"}, "hole barrier": {"bar": "missed, with an error in a change of substrate of 0.80 eV, against a bar of 0.40 and 1.71 for predicting no change", "least_change_taken_as_resolved": "0.8 eV"}}, "failed": {"a barrier's change between two metals on one substrate": "an error of 0.44 eV, against a bar of 0.40 and 0.38 for predicting no change", "work of separation": "an error in a change of 1.04 J/m², against a bar of 0.45 and 0.54 for predicting no change"}}, "known_limit": "Against measurements of liquid metals on crystals with a gap, this method's works of separation did worse than predicting no change. They are those of ideal, clean faces, and can be many times the measured ones, above all on diamond, SiC and nitrides.", "warnings": ["Nothing tests how far the two crystals would react in time, or whether this interface could be grown. Other faces, endings or oxygen contents can give very different values."], "caution": "Some of these results are doubtful; see the notes after them.", "substrate": {"formula": "ZnO", "space_group": "P6_3mc", "lattice_lengths_A": [3.232, 3.232, 5.202], "face": "(10-10)", "cells_in_the_ending": 1, "outer_planes_before_relaxing": "ZnO, ZnO at 0.9 Å, ZnO at 2.8 Å", "on_the_relaxed_bare_face": "each element's outermost atom lies at a depth of 0.0 Å for O and 0.3 Å for Zn", "hse06_gap_eV": 2.52, "r2scan_rvv10_gap_without_spin_orbit_coupling_eV": 1.19, "spin_orbit_coupling_included": true, "bare_ionisation_energy_eV": 7.07, "bare_electron_affinity_eV": 4.55}, "film": {"formula": "Ni3Ge", "space_group": "Pm-3m", "lattice_lengths_A": [3.523, 3.523, 3.523], "face": "(100)", "cells_in_the_ending": 1, "outer_planes_before_relaxing": "Ni₂, NiGe at 1.8 Å", "on_the_relaxed_bare_face": "each element's outermost atom lies at a depth of 0.0 Å for Ni and 1.6 Å for Ge", "note": "The lattice lengths are the unstrained crystal's, and the bare levels the strained film's.", "bare_work_function_eV": 5.03}, "fit": "4 cells of Ni₃Ge(100) on 3 of ZnO(10-10), with [011] along [0001], in 50.4 Å² and 160 atoms; the film is strained by +4.4% and −2.7% in the plane and −0.9% along its normal", "values": {"electron_barrier_eV": 0.27, "hole_barrier_eV": 2.25, "work_of_separation_J_per_m2": 2.27, "shortest_distance_across_A": 1.9, "interface_dipole_eV": 0.21}, "standard_errors": {"electron_barrier_eV": 0.2, "hole_barrier_eV": 0.2, "interface_dipole_eV": 0.2}, "definitions": {"electron_barrier_eV": "The substrate's conduction edge less the Fermi level.", "hole_barrier_eV": "The Fermi level less the substrate's valence edge.", "work_of_separation_J_per_m2": "The energy to part the interface into two relaxed slabs, with the film still strained.", "shortest_distance_across_A": "The shortest distance between an atom of the substrate and one of the film.", "interface_dipole_eV": "How far joining raises the film's levels against the substrate's, from where a common vacuum level puts them.", "standard_errors": "Rough allowances for tied endings, a field in a slab, charge in r²SCAN's bands or a semimetal's gap on the k-mesh. They aren't statistical, and leave out the method's own error."}, "search": ["the learned potential PET-MAD, with D3's dispersion, relaxed 32 placings of 2 pairs of endings, and has a work of separation of 2.38 J/m² for this one", "ZnO ends, before relaxing and in one cell of its face, in ZnO, ZnO at 0.9 Å, ZnO at 2.8 Å", "Ni₃Ge ends, before relaxing and in one cell of its face, in Ni₂, NiGe at 1.8 Å"], "other_endings": ["in the same DFT with Ni₃Ge ending in NiGe, Ni₂ at 1.8 Å, which ranks 0.69 J/m² behind: electron barrier 0.20 eV, hole barrier 2.32 eV, dipole −0.29 eV and work of separation 1.59 J/m², with a bare work function of 4.46 eV for Ni₃Ge and Ge–O nearest across (its joined cell's furthest atom, of Ge, moved 0.22 Å; less sure, for charge in r²SCAN's own bands)"], "bonding": "shortest distance across 1.90 Å (Ni–O, the film's atom first); contacts within 1.17 times their covalent radii and 0.7 Å of both atoms' shortest: Ni–O 7.9 per nm² at 1.90–2.05 Å, Ni–Zn 7.9 per nm² at 2.36–2.46 Å", "structure": {"cell_A": [[0.0, 5.202, 0.0], [-9.696, 0.0, 0.0], [0.0, 0.0, 48.0]], "symbols": "Zn O Zn O Zn O Zn O Zn O Zn O Zn O Zn O Zn O Zn O Zn O Zn O Zn O Zn O Zn O Zn O Zn O Zn O Zn O Zn O Zn O Zn O Zn O Zn O Zn O Zn O Zn O Zn O Zn O Zn O Zn O Zn O Zn O Zn O Zn O Zn O Zn O Zn O Zn O Zn O Zn O Zn O Zn O Zn O Zn O Zn O Zn O Zn O Ni Ge Ni Ni Ni Ge Ni Ni Ni Ge Ni Ni Ni Ge Ni Ni Ni Ge Ni Ni Ni Ge Ni Ni Ni Ge Ni Ni Ni Ge Ni Ni Ni Ge Ni Ni Ni Ge Ni Ni Ni Ge Ni Ni Ni Ge Ni Ni Ni Ge Ni Ni Ni Ge Ni Ni Ni Ge Ni Ni Ni Ge Ni Ni", "substrate_atoms": 96, "positions_from_the_learned_potential_A": [[-4.86, 5.03, 7.08], [-4.85, 3.22, 6.76], [-3.23, 2.61, 7.56], [-3.24, 0.64, 7.69], [-3.23, 5.19, 9.59], [-3.23, 3.23, 9.52], [-4.85, 2.62, 10.43], [-4.85, 0.64, 10.47], [-4.85, 0.0, 12.32], [-4.85, 3.23, 12.32], [-3.23, 2.6, 13.25], [-3.23, 0.63, 13.25], [-3.23, 0.0, 15.12], [-3.23, 3.23, 15.12], [-4.85, 2.6, 16.05], [-4.85, 0.63, 16.05], [-4.85, 0.0, 17.92], [-4.85, 3.23, 17.92], [-3.23, 2.6, 18.85], [-3.23, 0.63, 18.85], [-3.23, 0.0, 20.72], [-3.23, 3.23, 20.72], [-4.85, 2.6, 21.65], [-4.85, 0.63, 21.65], [-4.83, 0.01, 23.51], [-4.85, 3.23, 23.52], [-6.46, 2.59, 24.43], [-6.47, 0.63, 24.42], [-3.21, 0.03, 26.34], [-3.2, 3.27, 26.24], [-4.79, 2.69, 27.22], [-4.87, 0.7, 27.14], [-1.62, 5.03, 7.08], [-1.62, 3.22, 6.76], [-0.0, 2.61, 7.56], [-0.01, 0.64, 7.69], [-0.0, 5.19, 9.59], [-0.0, 3.23, 9.52], [-1.62, 2.62, 10.43], [-1.62, 0.64, 10.47], [-1.62, 0.0, 12.32], [-1.62, 3.23, 12.32], [-0.0, 2.6, 13.25], [-0.0, 0.63, 13.25], [-0.0, 0.0, 15.12], [-0.0, 3.23, 15.12], [-1.62, 2.6, 16.05], [-1.62, 0.63, 16.05], [-1.62, 0.0, 17.92], [-1.62, 3.23, 17.92], [-0.0, 2.6, 18.85], [-0.0, 0.63, 18.85], [-0.0, 0.0, 20.72], [-0.0, 3.23, 20.72], [-1.62, 2.6, 21.65], [-1.62, 0.63, 21.65], [-1.62, 0.01, 23.51], [-1.61, 3.24, 23.5], [-3.23, 2.6, 24.4], [-3.22, 0.63, 24.48], [-0.02, 0.03, 26.34], [-0.03, 3.27, 26.24], [-1.61, 2.72, 27.26], [-1.62, 0.69, 27.39], [-8.09, 5.03, 7.08], [-8.08, 3.22, 6.76], [-6.47, 2.61, 7.56], [-6.47, 0.64, 7.69], [-6.47, 5.19, 9.59], [-6.47, 3.23, 9.52], [-8.08, 2.62, 10.43], [-8.08, 0.64, 10.47], [-8.08, 0.0, 12.32], [-8.08, 3.23, 12.32], [-6.46, 2.6, 13.25], [-6.46, 0.63, 13.25], [-6.46, 0.0, 15.12], [-6.46, 3.23, 15.12], [-8.08, 2.6, 16.05], [-8.08, 0.63, 16.05], [-8.08, 0.0, 17.92], [-8.08, 3.23, 17.92], [-6.46, 2.6, 18.85], [-6.46, 0.63, 18.85], [-6.46, 0.0, 20.72], [-6.46, 3.23, 20.72], [-8.08, 2.6, 21.65], [-8.08, 0.63, 21.65], [-8.1, 0.01, 23.51], [-8.08, 3.23, 23.52], [-0.0, 2.6, 24.4], [-0.02, 0.63, 24.48], [-6.46, 5.19, 26.27], [-6.46, 3.24, 26.29], [-8.13, 2.69, 27.22], [-8.06, 0.7, 27.13], [-4.04, 2.2, 41.24], [-4.04, 4.8, 41.23], [-2.83, 0.9, 39.54], [-5.25, 0.9, 39.54], [-4.04, 2.2, 37.8], [-4.04, 4.8, 37.78], [-2.83, 0.89, 36.06], [-5.25, 0.89, 36.06], [-4.04, 2.2, 34.32], [-4.04, 4.8, 34.32], [-2.82, 0.89, 32.61], [-5.25, 0.91, 32.64], [-4.04, 2.06, 30.83], [-4.02, 4.86, 30.84], [-2.8, 0.92, 29.05], [-5.22, 0.82, 29.0], [-8.88, 2.2, 41.24], [-8.88, 4.8, 41.23], [-7.67, 0.9, 39.54], [-0.4, 0.9, 39.54], [-8.89, 2.2, 37.8], [-8.89, 4.8, 37.78], [-7.68, 0.89, 36.06], [-0.4, 0.89, 36.06], [-8.89, 2.2, 34.32], [-8.89, 4.8, 34.32], [-7.68, 0.9, 32.64], [-0.41, 0.89, 32.61], [-8.9, 2.07, 30.83], [-8.91, 4.86, 30.84], [-7.72, 0.81, 28.99], [-0.44, 0.94, 29.05], [-6.46, 4.8, 41.24], [-6.46, 2.2, 41.23], [-5.25, 3.5, 39.54], [-7.67, 3.5, 39.54], [-6.46, 4.8, 37.8], [-6.46, 2.2, 37.78], [-5.25, 3.5, 36.06], [-7.68, 3.5, 36.06], [-6.46, 4.8, 34.32], [-6.46, 2.2, 34.32], [-5.25, 3.5, 32.52], [-7.67, 3.5, 32.52], [-6.46, 4.97, 30.87], [-6.46, 2.11, 30.82], [-5.27, 3.53, 29.38], [-7.65, 3.53, 29.38], [-1.61, 4.8, 41.24], [-1.61, 2.2, 41.23], [-0.4, 3.5, 39.54], [-2.82, 3.5, 39.54], [-1.62, 4.8, 37.8], [-1.62, 2.2, 37.78], [-0.4, 3.5, 36.06], [-2.83, 3.5, 36.06], [-1.62, 4.8, 34.32], [-1.62, 2.2, 34.32], [-0.4, 3.48, 32.55], [-2.83, 3.48, 32.55], [-1.61, 4.83, 30.84], [-1.62, 2.17, 30.82], [-0.36, 3.49, 29.24], [-2.86, 3.48, 29.24]], "relaxed_positions_A": [[-4.86, 5.03, 7.08], [-4.85, 3.22, 6.76], [-3.23, 2.61, 7.56], [-3.24, 0.64, 7.69], [-3.23, 5.19, 9.59], [-3.23, 3.23, 9.52], [-4.85, 2.62, 10.43], [-4.85, 0.64, 10.47], [-4.85, 0.0, 12.32], [-4.85, 3.23, 12.32], [-3.23, 2.6, 13.25], [-3.23, 0.63, 13.25], [-3.23, 0.0, 15.12], [-3.23, 3.23, 15.12], [-4.85, 2.6, 16.05], [-4.85, 0.63, 16.05], [-4.85, 0.0, 17.92], [-4.85, 3.23, 17.92], [-3.23, 2.6, 18.85], [-3.23, 0.63, 18.85], [-3.23, 0.0, 20.72], [-3.23, 3.23, 20.72], [-4.85, 2.6, 21.65], [-4.85, 0.63, 21.65], [-4.84, 0.01, 23.52], [-4.85, 3.24, 23.51], [-6.46, 2.61, 24.45], [-6.46, 0.64, 24.42], [-3.21, 0.05, 26.34], [-3.2, 3.29, 26.24], [-4.79, 2.73, 27.25], [-4.85, 0.74, 27.13], [-1.62, 5.03, 7.08], [-1.62, 3.22, 6.76], [-0.0, 2.61, 7.56], [-0.01, 0.64, 7.69], [-0.0, 5.19, 9.59], [-0.0, 3.23, 9.52], [-1.62, 2.62, 10.43], [-1.62, 0.64, 10.47], [-1.62, 0.0, 12.32], [-1.62, 3.23, 12.32], [0.0, 2.6, 13.25], [0.0, 0.63, 13.25], [0.0, 0.0, 15.12], [0.0, 3.23, 15.12], [-1.62, 2.6, 16.05], [-1.62, 0.63, 16.05], [-1.62, 0.0, 17.92], [-1.62, 3.23, 17.92], [0.0, 2.6, 18.85], [0.0, 0.63, 18.85], [0.0, 0.0, 20.72], [0.0, 3.23, 20.72], [-1.62, 2.6, 21.65], [-1.62, 0.63, 21.65], [-1.62, 0.01, 23.51], [-1.62, 3.24, 23.49], [-3.23, 2.61, 24.4], [-3.22, 0.64, 24.46], [-0.02, 0.05, 26.34], [-0.03, 3.29, 26.24], [-1.62, 2.78, 27.3], [-1.62, 0.73, 27.38], [-8.09, 5.03, 7.08], [-8.08, 3.22, 6.76], [-6.47, 2.61, 7.56], [-6.47, 0.64, 7.69], [-6.47, 5.19, 9.59], [-6.47, 3.23, 9.52], [-8.08, 2.62, 10.43], [-8.08, 0.64, 10.47], [-8.08, 0.0, 12.32], [-8.08, 3.23, 12.32], [-6.46, 2.6, 13.25], [-6.46, 0.63, 13.25], [-6.46, 0.0, 15.12], [-6.46, 3.23, 15.12], [-8.08, 2.6, 16.05], [-8.08, 0.63, 16.05], [-8.08, 0.0, 17.92], [-8.08, 3.23, 17.92], [-6.46, 2.6, 18.85], [-6.46, 0.63, 18.85], [-6.46, 0.0, 20.72], [-6.46, 3.23, 20.72], [-8.08, 2.6, 21.65], [-8.08, 0.63, 21.65], [-8.09, 0.01, 23.52], [-8.08, 3.24, 23.51], [-0.0, 2.61, 24.4], [-0.01, 0.64, 24.46], [-6.46, 5.22, 26.29], [-6.46, 3.26, 26.3], [-8.14, 2.73, 27.25], [-8.07, 0.74, 27.13], [-4.04, 2.18, 41.28], [-4.04, 4.78, 41.27], [-2.83, 0.88, 39.59], [-5.25, 0.88, 39.58], [-4.04, 2.18, 37.84], [-4.04, 4.78, 37.82], [-2.83, 0.88, 36.1], [-5.25, 0.88, 36.1], [-4.04, 2.18, 34.36], [-4.04, 4.78, 34.36], [-2.82, 0.87, 32.66], [-5.25, 0.88, 32.68], [-4.03, 2.03, 30.88], [-4.01, 4.85, 30.87], [-2.81, 0.95, 29.03], [-5.22, 0.75, 29.0], [-8.89, 2.18, 41.28], [-8.88, 4.78, 41.27], [-7.67, 0.88, 39.59], [-0.4, 0.88, 39.58], [-8.89, 2.18, 37.84], [-8.89, 4.78, 37.82], [-7.68, 0.88, 36.1], [-0.4, 0.88, 36.1], [-8.89, 2.18, 34.36], [-8.89, 4.78, 34.36], [-7.68, 0.88, 32.68], [-0.41, 0.87, 32.66], [-8.9, 2.03, 30.88], [-8.92, 4.85, 30.87], [-7.71, 0.75, 29.0], [-0.43, 0.95, 29.03], [-6.46, 4.78, 41.28], [-6.46, 2.18, 41.27], [-5.25, 3.48, 39.59], [-7.67, 3.48, 39.58], [-6.47, 4.78, 37.84], [-6.46, 2.18, 37.82], [-5.25, 3.48, 36.1], [-7.68, 3.48, 36.1], [-6.46, 4.78, 34.36], [-6.46, 2.18, 34.36], [-5.25, 3.47, 32.54], [-7.68, 3.47, 32.54], [-6.46, 4.94, 30.92], [-6.46, 2.06, 30.84], [-5.26, 3.48, 29.44], [-7.66, 3.48, 29.44], [-1.61, 4.78, 41.28], [-1.61, 2.18, 41.27], [-0.4, 3.48, 39.59], [-2.83, 3.48, 39.58], [-1.62, 4.78, 37.84], [-1.62, 2.18, 37.82], [-0.4, 3.48, 36.1], [-2.83, 3.48, 36.1], [-1.62, 4.78, 34.36], [-1.62, 2.18, 34.36], [-0.4, 3.47, 32.57], [-2.83, 3.47, 32.57], [-1.62, 4.86, 30.88], [-1.62, 2.15, 30.84], [-0.37, 3.49, 29.29], [-2.86, 3.48, 29.3]], "largest_force_eV_per_A": 0.037}, "notes_on_the_results": {"warnings": ["The Fermi level has reached r²SCAN's own conduction band, whose carriers hold it back, so the barriers are less sure. The edges are read just behind the relaxed atoms."]}, "run_times": ["structure search with the learned potential PET-MAD and D3 (160 atoms): 288 s on 16 vCPUs (AMD EPYC).", "r²SCAN+rVV10 potentials and edges of a bulk crystal in our DFT code (4 atoms): 4 s on 16 vCPUs (AMD EPYC).", "HSE06 band edges of a bulk crystal in our DFT code (4 atoms): 13 s on 16 vCPUs (Intel Xeon).", "r²SCAN+rVV10 relaxation of a slab in our DFT code, 5 runs (64 to 160 atoms): 70 to 805 s each on 16 vCPUs (Intel Xeon).", "r²SCAN+rVV10 single point of a slab in our DFT code, 2 runs (160 atoms): 360 to 460 s each on 60 vCPUs (Intel Xeon).", "r²SCAN+rVV10 single point of a slab in our DFT code, 3 runs (64 to 96 atoms): 62 to 160 s each on 16 vCPUs (Intel Xeon)."]}